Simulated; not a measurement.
{"property": "nucleation of a metal on a surface: a small cluster, flat against heaped", "metal": "Pd", "atoms": 4, "substrate": "Rh(111)", "series": ["Pd clusters on Rh(111), by the number of atoms", "Clusters of 4 atoms on Rh(111), by the metal", "Clusters of 4 Pd atoms, by the substrate"], "slab": "The slab was cut from the bulk crystal, and its lowest 32 atoms are held. Its cell has 64 atoms.", "method": "Plane-wave PAW DFT, with a dipole correction, a 3×3 k-mesh and 0.15 eV of Gaussian smearing, from which the energies are extrapolated to none. PBEsol (cutoff 420 eV) chose the structures. r²SCAN+rVV10 (450 eV) and RPBE (420 eV) relaxed those again wherever they give a value, with no wider search. Each of these has its own lattice constant. In the DFT code each final energy had a search for lower electronic states with collinear spins, which doesn't try every magnetic order. There is no spin–orbit, zero-point or thermal term, and no vibrations were calculated. The free atom is in each method's lowest state, which needn't be the real atom's.", "search": "The learned potentials PET-MAD-S v1.6.0 and PET-OMat-S v1.0.0 (with D3) relaxed 200 random, grown and altered starts, and any that split or came within 4.3 Å of its periodic image was dropped. PBEsol at 420 eV on a 2×2 k-mesh shifted off Γ began to relax 16 of their low structures, and went on with 7, of which 3 had the full settings. A potential also chose some of the relaxations' steps, but every structure here ends on DFT's own forces (at most 0.06 eV/Å, or 0.08 in the other relaxed methods).", "definitions": "A cluster is heaped if an atom sits on top of others, or stands over 1.2 Å above one and clearly further from the slab, so an upright one counts. Any other is called flat, and can be tilted, puckered or even three-dimensional. Either may be a saddle. One under which a bond of the slab has parted counts apart, as reacted. Reactions, alloying and defects weren't searched for. But for their difference, the energies are of the lower of flat and heaped, and a positive binding is a gain.", "known_errors": "This method missed our own marks against measurements. In r²SCAN+rVV10, dimers' binding on metals had a median error of 47% (0.09 eV; always guessing the measured median gives 34%), too strong in 6 of 14, with the right sign in 10 of 11 changes over 0.1 eV. Lone atoms' binding, nearly all on metals, had a median error of 26% (0.53 eV; always guessing the measured median gives 15%), too strong in 21 of 26, with the right sign in 48 of 62 changes over 0.1 eV. Whether the flat cluster of six is the lower gave the observed wetting in 50 of 59 pairs, and wrongly said 'wets' in 9 and 'does not wet' in 0, while guessing that metals alone are wetted gets 50. No nitride, silica or passivated face was among these. A search of twice the effort from another seed, on 25 random pairs of this sort, ended over 0.1 eV lower for 8 of 129 structures and as much higher for 1 (by at most 1.2 eV, or 11% of that one's binding against free atoms). It found 6 forms that the first hadn't, and missed 3. With a denser mesh (and a metal one layer thicker) or a wider sheet, the binding per atom of 12 clusters of four against free atoms moved by at most 0.09 eV (2%). Heaped less flat moved by at most 0.11 eV (10% of its mean size), but for one case whose new search missed the lowest heap, by 2.0 eV.", "doubts": ["Bulk Pd is magnetic in r²SCAN+rVV10 and RPBE, which the real metal isn't.", "Some of these results are doubtful; see the notes after them."], "energies_eV": {"heaped less flat, for the whole cluster (positive if flat is lower)": {"PBEsol": 1.33, "r²SCAN+rVV10": 1.4, "RPBE": 1.02}, "binding per atom, against lone adatoms": {"PBEsol": 0.35, "r²SCAN+rVV10": 0.33, "RPBE": 0.22}, "binding of the last atom, against a lone adatom": {"PBEsol": 0.56, "r²SCAN+rVV10": 0.53, "RPBE": 0.35}, "energy per atom over the bulk metal": {"PBEsol": 0.37, "r²SCAN+rVV10": 0.4, "RPBE": 0.18}, "binding per atom, against free atoms": {"PBEsol": 4.07, "r²SCAN+rVV10": 4.04, "RPBE": 2.91}, "binding against two clusters, of 2 and 2 atoms": {"PBEsol": 0.79, "r²SCAN+rVV10": 0.75, "RPBE": 0.5}}, "agreement_on_the_sign": {"heaped less flat, for the whole cluster (positive if flat is lower)": "all 3 methods agree", "binding per atom, against lone adatoms": "all 3 methods agree"}, "structures_in_PBEsol": {"surface_cell_ang": [[10.69, 0.0], [5.35, 9.26]], "flat": {"shape": "planar", "raised_atoms": 0, "distances_between_neighbours_ang": [2.7, 2.7, 2.72, 2.72, 2.73], "each_atom's_nearest_in_the_slab_ang": ["Rh 2.61, Rh 2.64, Rh 2.65", "Rh 2.61, Rh 2.64, Rh 2.65", "Rh 2.60, Rh 2.60, Rh 2.61", "Rh 2.60, Rh 2.60, Rh 2.64"], "heights_over_the_clean_slab's_highest_atom_but_H_ang": [2.13, 2.13, 2.09, 2.1], "largest_move_of_a_slab_atom_but_H_ang": 0.05, "bader_charge_e": -0.19, "atoms'_Hirshfeld_moments_muB": [0.0, 0.0, 0.0, 0.0], "moment_of_the_cell_muB": 0.0, "work_function_eV": 4.68, "binding_within_the_cluster_lifted_off_and_frozen_eV": 6.28, "binding_of_that_frozen_cluster_to_the_slab_eV": 10.0, "distance_to_its_periodic_image_ang": 7.0, "atoms_from_its_middle_ang": ["Pd -0.69 -1.18 0.01", "Pd 0.68 1.19 0.01", "Pd 2.03 -1.17 -0.02", "Pd -2.02 1.17 -0.01"], "nearest_slab_atoms_ang": ["Rh -1.98 2.71 -2.09", "Rh -3.34 0.36 -2.09", "Rh 2.07 0.39 -2.10", "Rh 0.70 -1.99 -2.10", "Rh 0.71 2.71 -2.10", "Rh -2.00 -1.97 -2.10", "Rh 3.40 -1.96 -2.10", "Rh -0.64 0.37 -2.12"]}, "heaped": {"shape": "three-dimensional", "raised_atoms": 1, "distances_between_neighbours_ang": [2.57, 2.57, 2.57, 2.76, 2.76, 2.76], "each_atom's_nearest_in_the_slab_ang": ["Rh 2.58, Rh 2.62, Rh 2.63", "Rh 2.58, Rh 2.62, Rh 2.63", "Rh 2.58, Rh 2.62, Rh 2.63", "Rh 4.40"], "heights_over_the_clean_slab's_highest_atom_but_H_ang": [2.1, 2.1, 2.1, 4.11], "largest_move_of_a_slab_atom_but_H_ang": 0.04, "bader_charge_e": -0.1, "atoms'_Hirshfeld_moments_muB": [0.0, 0.0, 0.0, 0.0], "moment_of_the_cell_muB": 0.0, "work_function_eV": 4.72, "binding_within_the_cluster_lifted_off_and_frozen_eV": 7.53, "binding_of_that_frozen_cluster_to_the_slab_eV": 7.42, "distance_to_its_periodic_image_ang": 7.9, "atoms_from_its_middle_ang": ["Pd 1.38 -0.80 -0.50", "Pd -1.38 -0.80 -0.50", "Pd 0.00 1.59 -0.50", "Pd 0.00 0.00 1.51"], "nearest_slab_atoms_ang": ["Rh -2.69 -1.55 -2.59", "Rh 0.00 3.11 -2.59", "Rh 2.69 -1.55 -2.59", "Rh 0.00 -1.58 -2.60", "Rh -1.36 0.79 -2.60", "Rh 1.37 0.79 -2.60"]}}, "lone_adatom": {"binding_against_the_free_atom_eV": {"PBEsol": 3.72, "r²SCAN+rVV10": 3.71, "RPBE": 2.69}, "in_PBEsol": {"each_atom's_nearest_in_the_slab_ang": ["Rh 2.56, Rh 2.56, Rh 2.56"], "heights_over_the_clean_slab's_highest_atom_but_H_ang": [2.04], "largest_move_of_a_slab_atom_but_H_ang": 0.02, "bader_charge_e": -0.02, "atoms'_Hirshfeld_moments_muB": [0.0], "moment_of_the_cell_muB": 0.0, "work_function_eV": 4.91}}, "free_atom's_unpaired_electrons": {"PBEsol": 0.0, "r²SCAN+rVV10": 0.0, "RPBE": 0.0}, "bulk_metal_cohesive_energy_eV": {"PBEsol": 4.44, "r²SCAN+rVV10": 4.44, "RPBE": 3.09}, "clean_slab_in_PBEsol": {"work_function_eV": 5.29}, "other_runs": "Those of the lone adatom, the clean slab and the other references are in this pair's record of two atoms, and each smaller cluster's in its own.", "notes_on_the_results": {"doubts": ["With 4 Pd a learned potential gave a lower structure that came too near its periodic image, such as an endless chain, so a larger cell may hold a lower and longer shape.", "The clean slab is magnetic in r²SCAN+rVV10, which may be an artefact, and the energies there include whatever of that magnetism the metal quenches."]}, "run_times": ["search for a cluster's structures on the learned potential PET-MAD-S v1.6.0 (68 atoms): 252 s on 8 vCPUs (AMD EPYC).", "search for a cluster's structures on the learned potential PET-OMat-S v1.0.0 (68 atoms): 241 s on 8 vCPUs (AMD EPYC).", "PBEsol points of a first look at a cluster (first steps chosen on PET-MAD-S v1.6.0, corrected to them), in the DFT code, 8 runs (68 atoms): 16 to 32 s each on one H100.", "PBEsol points of a first look at a cluster (first steps chosen on PET-OMat-S v1.0.0, corrected to them), in the DFT code, 8 runs (68 atoms): 15 to 20 s each on one H100.", "PBEsol points that relax a cluster, with the search for lower states (first steps chosen on PET-MAD-S v1.6.0, corrected to them), in the DFT code, 3 runs (68 atoms): 28 to 32 s each on one H100.", "r²SCAN+rVV10 points that relax a cluster, with the search for lower states (first steps chosen on PET-MAD-S v1.6.0, corrected to them), in the DFT code, 2 runs (68 atoms): 37 to 39 s each on one H100.", "RPBE points that relax a cluster, with the search for lower states (first steps chosen on PET-MAD-S v1.6.0, corrected to them), in the DFT code, 2 runs (68 atoms): 31 to 49 s each on one H100.", "PBEsol single points of a cluster lifted off its slab, with the search for lower states, in the DFT code, 2 runs (4 atoms): 10 to 13 s each on one H100."]}